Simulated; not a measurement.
{"material": "amorphous Si₄₈Y₃₆Ta₁₆ oxynitride with 34% N", "family": "silicate, aluminate and oxynitride glasses", "design": {"Al": 0, "Mg": 0, "Sr": 0, "La": 0, "Y": 36, "Sc": 0, "Ta": 16, "Ti": 0, "nitrogen": 34}, "nominal_atomic_percent": {"Si": 18.29, "Y": 13.72, "Ta": 6.1, "O": 40.85, "N": 21.04}, "method": "One small cell of this glass, which a learned potential quenched from the melt. r²SCAN in the DFT code relaxed the atoms without spin, in a cell whose volume the potential had set, and HSE06 was run on the result. A gap lies between a cell's highest filled and lowest empty levels at Γ, so tail and defect states count. The formation energy is from the elements' crystals and O₂ and N₂ molecules, with no correction. The quench is many orders of magnitude faster than any real melt's, and the glass has no hydrogen or pores, so a deposited film may be denser or lighter. This composition may crystallise, unmix or lose nitrogen when it is really melted.", "check_against_measurements": "None of these values has been checked against measurements.", "atoms_in_the_cell": {"N": 17, "O": 33, "Si": 14, "Ta": 5, "Y": 12}, "shows_crystalline_order": false, "formation_energy_ev_per_atom": -2.56, "r2scan_gap_ev": 2.481, "hse06_gap_ev": 3.327, "relaxation": {"converged": true, "steps": 9, "energy_change_ev": -0.213, "largest_force_left_ev_per_angstrom": 0.02}, "structure_from_the_learned_potential": {"cubic_cell_side_angstrom": 10.25, "positions_angstrom": {"N": [[0.946, 0.973, 0.259], [8.257, 6.54, 1.506], [6.223, 3.238, 9.065], [6.874, 6.435, 9.305], [4.108, 2.648, 6.647], [1.456, 0.048, 2.787], [1.19, 8.556, 0.5], [6.813, 6.531, 4.292], [8.995, 5.209, 7.744], [7.258, 3.897, 5.526], [8.521, 1.331, 4.995], [8.39, 2.406, 7.732], [7.435, 4.31, 2.647], [0.509, 3.28, 8.788], [6.703, 8.752, 0.702], [9.014, 7.736, 9.227], [3.757, 2.271, 2.585]], "O": [[4.179, 8.213, 9.365], [3.351, 0.779, 4.716], [2.752, 2.133, 9.053], [9.214, 9.626, 1.695], [10.208, 3.646, 2.989], [9.703, 5.973, 4.993], [7.198, 9.163, 4.857], [0.887, 0.936, 6.048], [1.331, 5.14, 6.554], [7.834, 7.484, 6.771], [2.662, 6.907, 4.973], [0.663, 9.235, 8.13], [8.682, 4.046, 0.041], [4.155, 9.871, 1.022], [3.099, 9.19, 7.058], [2.283, 3.213, 4.696], [7.088, 0.423, 2.698], [0.464, 6.141, 2.296], [5.07, 4.425, 4.174], [4.484, 7.152, 1.434], [4.311, 3.986, 0.468], [1.478, 6.807, 8.926], [5.224, 7.836, 6.087], [1.848, 3.543, 0.892], [3.921, 8.92, 3.575], [7.676, 0.967, 0.169], [7.123, 0.049, 7.385], [3.083, 5.075, 2.505], [5.78, 1.231, 4.791], [9.89, 3.467, 5.847], [3.817, 4.967, 8.203], [4.993, 0.903, 8.588], [10.1, 8.826, 4.951]], "Si": [[4.951, 8.46, 0.533], [9.167, 3.713, 8.684], [0.435, 8.074, 9.26], [7.65, 10.063, 1.309], [3.3, 3.637, 1.688], [6.776, 4.743, 4.207], [8.117, 6.631, 8.174], [6.734, 7.649, 5.556], [1.347, 2.475, 9.97], [9.957, 5.108, 6.342], [7.185, 0.544, 4.317], [8.309, 2.762, 5.996], [7.749, 7.424, 0.165], [0.612, 9.964, 1.29]], "Ta": [[4.388, 3.23, 8.53], [4.233, 2.685, 4.73], [9.107, 4.758, 1.835], [3.367, 0.31, 2.738], [6.908, 1.439, 8.749]], "Y": [[4.479, 6.799, 3.699], [9.307, 9.928, 6.673], [6.362, 4.81, 0.48], [0.399, 1.801, 4.067], [1.449, 5.196, 4.11], [2.211, 6.511, 0.8], [9.042, 7.526, 3.532], [1.989, 9.187, 5.129], [1.703, 2.805, 6.906], [2.738, 9.991, 9.165], [3.083, 6.794, 7.297], [4.982, 10.147, 6.523]]}}, "structure_relaxed_by_dft": {"cubic_cell_side_angstrom": 10.25, "positions_angstrom": {"N": [[0.934, 0.944, 0.192], [8.238, 6.516, 1.505], [6.21, 3.251, 9.055], [6.843, 6.433, 9.301], [4.138, 2.604, 6.617], [1.426, 0.096, 2.752], [1.179, 8.555, 0.473], [6.801, 6.523, 4.315], [9.0, 5.227, 7.76], [7.265, 3.928, 5.597], [8.521, 1.336, 5.033], [8.394, 2.42, 7.768], [7.467, 4.287, 2.705], [0.498, 3.317, 8.814], [6.705, 8.755, 0.68], [9.011, 7.712, 9.239], [3.769, 2.274, 2.558]], "O": [[4.165, 8.202, 9.357], [3.397, 0.752, 4.654], [2.729, 2.123, 9.032], [9.211, 9.613, 1.667], [10.25, 3.679, 3.01], [9.682, 5.967, 5.0], [7.23, 9.159, 4.87], [0.927, 0.949, 6.042], [1.313, 5.152, 6.532], [7.837, 7.494, 6.779], [2.709, 6.897, 5.043], [0.67, 9.169, 8.089], [8.629, 4.045, 0.048], [4.143, 9.846, 1.017], [3.109, 9.217, 7.052], [2.312, 3.211, 4.71], [7.116, 0.397, 2.717], [0.431, 6.19, 2.361], [5.09, 4.382, 4.181], [4.514, 7.139, 1.421], [4.274, 4.009, 0.43], [1.497, 6.787, 8.95], [5.23, 7.882, 6.078], [1.83, 3.511, 0.906], [3.796, 8.876, 3.51], [7.69, 0.994, 0.201], [7.134, 0.092, 7.404], [3.061, 5.086, 2.497], [5.812, 1.237, 4.789], [9.897, 3.461, 5.874], [3.822, 4.902, 8.116], [5.014, 0.956, 8.582], [10.114, 8.825, 4.916]], "Si": [[4.957, 8.451, 0.514], [9.157, 3.748, 8.71], [0.432, 8.041, 9.24], [7.647, 10.061, 1.306], [3.291, 3.641, 1.675], [6.781, 4.733, 4.26], [8.098, 6.631, 8.182], [6.739, 7.657, 5.567], [1.341, 2.473, 9.962], [9.939, 5.104, 6.343], [7.198, 0.539, 4.337], [8.315, 2.771, 6.027], [7.748, 7.4, 0.175], [0.597, 9.964, 1.255]], "Ta": [[4.4, 3.182, 8.516], [4.198, 2.656, 4.709], [9.083, 4.735, 1.856], [3.34, 0.324, 2.683], [6.938, 1.448, 8.767]], "Y": [[4.481, 6.815, 3.705], [9.328, 9.932, 6.641], [6.348, 4.799, 0.48], [0.38, 1.813, 4.063], [1.438, 5.201, 4.119], [2.219, 6.545, 0.82], [9.042, 7.5, 3.523], [2.011, 9.181, 5.114], [1.71, 2.859, 6.926], [2.696, 9.985, 9.153], [3.156, 6.825, 7.334], [4.994, 10.206, 6.551]]}}, "run_times": ["a learned potential's quench at 7 K/ps in LAMMPS, 4 melts to a run, 4 runs (401 to 402 atoms): 4,578 to 5,426 s each on 4 vCPUs (AMD EPYC).", "a learned potential's quench of 6 small cells in LAMMPS (79 atoms): 362 s on 4 vCPUs (AMD EPYC).", "r²SCAN relaxation, 6 runs (79 to 81 atoms): 38 to 47 s each on 16 vCPUs (AMD EPYC).", "r²SCAN single point, 6 runs (79 to 81 atoms): 7 to 25 s each on 16 vCPUs (AMD EPYC, Intel Xeon).", "HSE06 single point, 6 runs (79 to 81 atoms): 16 to 26 s each on 16 vCPUs (AMD EPYC, Intel Xeon)."]}